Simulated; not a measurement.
{"material": "P4₂/nmc HfO₂(101) on R-3m RbNdO₂(0001)", "family": "junctions of semiconductors and insulators", "design": {"substrate": "RbNdO2", "film": "HfO2 P4_2/nmc", "fit": 1}, "method": "One abrupt interface between two stoichiometric slabs in vacuum, at 0 K, with the film strained to the substrate. Indices are on the axes of each space group's standard setting. Each crystal was relaxed beforehand in r²SCAN+rVV10 in VASP. The learned potential PET-MAD ranked its faces and endings, and with D3 chose the arrangement, and but for magnetic metals and some other magnets set the film's thinning and inner displacements and each slab's far face, which DFT holds as they are. r²SCAN+rVV10 in our DFT code (PAW, 480 eV, dipole correction) relaxed up to 6 Å on each side of the interface, and the same atoms of each slab alone, for up to three pairs of endings. The values are those of the pair with the highest work of separation less the cost of its two cuts, which is the potential's less what the bare slabs gain in DFT. Band edges are those of the unstrained bulk crystals in HSE06, plus any spin–orbit shift from r²SCAN in VASP, lined up by the atoms' potentials in each slab's middle, and followed to the interface along any field there.", "check_against_measurements": {"summary": "The valence offsets were compared with published measurements on 103 pairs, whatever face was measured, and the conduction offsets on 40, many of them derived from measured gaps. They were 0.91 and 0.93 eV off (root mean square). Half of the valence offsets were within 0.38 eV, but 19 missed by over 1 eV, and the worst by 3.9 eV. Sorted afterwards, those with a face that is said to be made neutral by a partly filled plane, or with a warning of a field, did no better than predicting no change, and those with a gap of over 6 eV were about 1.2 eV off. The work and the dipole are unchecked. About a fifth of the library was added after this comparison: most of its magnets, ordered alloys and semimetals, every crystal of over 24 atoms, and those with Pr, Nd or a noble gas.", "properties": {"valence offset": {"bar": "missed, with a mean error in a change of 0.92 eV, against a bar of 0.35 and 1.76 for predicting no change", "least_change_taken_as_resolved": "0.95 eV"}, "conduction offset": {"bar": "missed, with a mean error in a change of 0.70 eV, against a bar of 0.35 and 1.42 for predicting no change", "least_change_taken_as_resolved": "0.95 eV"}}}, "warnings": ["The 4f electrons of Nd are held in the core, as for a trivalent atom, by pslibrary's PAW files with an added f projector that was set by agreement with VASP.", "In real RbNdO₂, 4f levels can lie inside this gap, which may then be narrower by half an eV or more, and neither code has them.", "Nothing tests how far the two crystals would react in time, or whether this interface could be grown. Other faces, endings or oxygen contents can give very different values."], "caution": "Some of these results are doubtful; see the notes after them.", "substrate": {"formula": "RbNdO2", "space_group": "R-3m", "lattice_lengths_A": [3.634, 3.634, 19.558], "face": "(0001)", "cells_in_the_ending": 2, "outer_planes_before_relaxing": "Rb, O₂ at 2.1 Å", "on_the_relaxed_bare_face": "each element's outermost atom lies at a depth of 0.0 Å for Rb, 1.7 Å for O and 2.8 Å for Nd", "hse06_gap_eV": 4.79, "r2scan_rvv10_gap_without_spin_orbit_coupling_eV": 3.8, "spin_orbit_coupling_included": true, "bare_ionisation_energy_eV": 2.56, "bare_electron_affinity_eV": -2.23}, "film": {"formula": "HfO2", "space_group": "P4_2/nmc", "lattice_lengths_A": [3.564, 3.564, 5.152], "face": "(101)", "cells_in_the_ending": 1, "outer_planes_before_relaxing": "O₂, Hf₂ at 0.9 Å, O₂ at 1.6 Å, O₂ at 3.1 Å", "on_the_relaxed_bare_face": "each element's outermost atom lies at a depth of 0.0 Å for O and 0.9 Å for Hf", "note": "The lattice lengths are the unstrained crystal's, and the bare levels the strained film's.", "hse06_gap_eV": 6.3, "r2scan_rvv10_gap_without_spin_orbit_coupling_eV": 5.16, "spin_orbit_coupling_included": true, "bare_ionisation_energy_eV": 8.2, "bare_electron_affinity_eV": 1.9}, "fit": "1 cell of HfO₂(101) on 2 of RbNdO₂(0001), with [010] along [11-20], in 22.9 Å² and 66 atoms; the film is strained by +1.9% and +0.5% in the plane and −1.1% along its normal", "values": {"valence_offset_eV": -5.11, "conduction_offset_eV": -3.59, "work_of_separation_J_per_m2": 0.27, "shortest_distance_across_A": 3.19, "interface_dipole_eV": 0.54, "alignment": "staggered (type II), with the lower conduction edge in HfO₂ and the higher valence edge in RbNdO₂"}, "standard_errors": {}, "definitions": {"valence_offset_eV": "The film's valence edge less the substrate's.", "conduction_offset_eV": "The film's conduction edge less the substrate's.", "work_of_separation_J_per_m2": "The energy to part the interface into two relaxed slabs, with the film still strained.", "shortest_distance_across_A": "The shortest distance between an atom of the substrate and one of the film.", "interface_dipole_eV": "How far joining raises the film's levels against the substrate's, from where a common vacuum level puts them."}, "search": ["the learned potential PET-MAD, with D3's dispersion, relaxed 32 placings, and has a work of separation of 0.81 J/m² for this one", "RbNdO₂(0001) is made neutral by a partly filled outer plane, and ends, before relaxing and in 2 cells of its face, in Rb, O₂ at 2.1 Å", "HfO₂ ends, before relaxing and in one cell of its face, in O₂, Hf₂ at 0.9 Å, O₂ at 1.6 Å, O₂ at 3.1 Å", "the potential has no spin, and was given La in place of Nd"], "other_endings": [], "bonding": "shortest distance across 3.19 Å (O–Rb, the film's atom first); contacts within 1.17 times their covalent radii and 0.7 Å of both atoms' shortest: O–Rb 8.7 per nm² at 3.19–3.34 Å", "structure": {"cell_A": [[-1.817, 3.147, 0.0], [-5.451, -3.147, 0.0], [0.0, 0.0, 56.0]], "symbols": "Rb O O Nd Nd O O Rb Rb O O Nd Nd O O Rb Rb O O Nd Nd O O Rb O O Hf Hf O O O O Hf Hf O O O O Hf Hf O O O O Hf Hf O O O O Hf Hf O O O O Hf Hf O O O O Hf Hf O O", "substrate_atoms": 24, "positions_from_the_learned_potential_A": [[-3.84, -0.12, 7.52], [-5.4, -1.02, 9.51], [-1.93, -1.11, 9.31], [-1.82, 1.05, 10.46], [-3.65, -2.1, 10.72], [-3.6, 0.02, 11.9], [-0.07, -0.04, 11.81], [-1.82, -1.05, 13.87], [-5.45, -1.05, 13.87], [-3.63, -2.1, 15.94], [-1.82, 1.05, 15.94], [-0.0, -0.0, 17.13], [-3.63, -0.0, 17.13], [-1.82, -1.05, 18.32], [-5.45, -1.05, 18.32], [-1.82, 1.05, 20.39], [-3.63, -2.1, 20.39], [-3.67, -0.01, 22.29], [-5.41, -3.11, 22.38], [-5.46, -1.05, 23.75], [-1.82, -1.04, 23.52], [-1.88, 1.02, 24.69], [-3.55, -2.04, 24.83], [-3.49, 0.11, 26.77], [-2.73, 0.06, 48.48], [-6.85, 0.15, 48.18], [-3.18, -1.75, 47.49], [-1.32, 1.24, 47.62], [-4.74, -0.64, 46.94], [-3.21, 1.98, 46.67], [-1.04, 1.18, 45.59], [-5.19, 1.18, 45.26], [-3.19, 2.29, 44.65], [-5.03, -0.81, 44.71], [-2.99, 0.28, 44.1], [-6.95, -0.06, 43.81], [-4.84, -0.84, 42.64], [-3.4, 2.1, 42.35], [-6.86, 0.1, 41.76], [-3.22, 0.11, 41.79], [-1.23, 1.25, 41.2], [-5.24, 1.04, 40.91], [-3.07, 0.18, 39.74], [-7.09, -0.03, 39.45], [-5.09, 1.12, 38.86], [-1.46, 1.12, 38.9], [-4.91, -0.87, 38.31], [-3.47, 2.06, 38.01], [-1.31, 1.2, 36.85], [-5.33, 0.99, 36.56], [-3.33, 2.14, 35.96], [-5.14, -1.0, 36.0], [-3.15, 0.14, 35.41], [-7.16, -0.07, 35.11], [-5.06, -0.86, 33.92], [-3.52, 1.98, 33.61], [-6.97, -0.09, 33.08], [-3.36, -0.05, 33.13], [-1.33, 1.08, 32.42], [-3.68, -2.08, 32.19], [-3.34, 0.26, 31.08], [-1.75, 2.93, 30.72], [-5.24, 1.01, 30.18], [-1.55, 0.87, 30.28], [-5.09, -1.01, 29.49], [-2.0, -0.95, 29.22]], "relaxed_positions_A": [[-3.84, -0.12, 7.52], [-5.4, -1.02, 9.51], [-1.93, -1.11, 9.31], [-1.82, 1.05, 10.46], [-3.65, -2.1, 10.72], [-3.6, 0.02, 11.9], [-0.07, -0.04, 11.81], [-1.82, -1.05, 13.87], [-5.45, -1.05, 13.87], [-3.63, -2.1, 15.94], [-1.82, 1.05, 15.94], [0.0, 0.0, 17.13], [-3.63, 0.0, 17.13], [-1.82, -1.05, 18.32], [-5.45, -1.05, 18.32], [-1.82, 1.05, 20.39], [-3.63, -2.1, 20.39], [-3.67, -0.01, 22.41], [-5.4, -3.1, 22.49], [-5.46, -1.04, 23.76], [-1.81, -1.03, 23.55], [-1.88, 1.03, 24.74], [-3.54, -2.03, 24.9], [-3.48, 0.12, 26.63], [-2.72, 0.05, 48.44], [-6.84, 0.14, 48.15], [-3.17, -1.75, 47.45], [-1.31, 1.23, 47.58], [-4.73, -0.65, 46.9], [-3.2, 1.97, 46.63], [-1.03, 1.18, 45.55], [-5.18, 1.17, 45.22], [-3.18, 2.29, 44.61], [-5.02, -0.81, 44.67], [-2.98, 0.28, 44.06], [-6.94, -0.06, 43.77], [-4.83, -0.84, 42.61], [-3.4, 2.1, 42.32], [-6.85, 0.1, 41.72], [-3.21, 0.1, 41.76], [-1.22, 1.25, 41.17], [-5.23, 1.04, 40.87], [-3.07, 0.18, 39.71], [-7.08, -0.03, 39.42], [-5.08, 1.12, 38.82], [-1.45, 1.12, 38.86], [-4.9, -0.88, 38.27], [-3.46, 2.05, 37.97], [-1.3, 1.2, 36.81], [-5.32, 0.99, 36.52], [-3.32, 2.14, 35.92], [-5.14, -1.01, 35.96], [-3.14, 0.14, 35.37], [-7.15, -0.07, 35.08], [-5.04, -0.86, 33.91], [-3.54, 1.96, 33.62], [-6.96, -0.1, 33.01], [-3.35, -0.05, 33.07], [-1.35, 1.06, 32.45], [-3.67, -2.1, 32.15], [-3.33, 0.26, 31.05], [-1.79, 2.89, 30.78], [-5.22, 1.0, 30.13], [-1.54, 0.85, 30.22], [-5.13, -1.05, 29.56], [-2.0, -0.98, 29.24]], "largest_force_eV_per_A": 0.026}, "notes_on_the_results": {"warnings": ["Alone, the slab of RbNdO₂ has states deep in its gap, as a face that isn't fully reconstructed does. Its bare levels, the dipole and the work may therefore be far from a real surface's, and so may the line-up where the crystals hardly bond."]}, "run_times": ["structure search with the learned potential PET-MAD and D3 (66 atoms): 222 s on 16 vCPUs (AMD EPYC).", "r²SCAN+rVV10 potentials and edges of a bulk crystal in our DFT code, 2 runs (4 to 6 atoms): 4 s each on 16 vCPUs (AMD EPYC).", "HSE06 band edges of a bulk crystal in our DFT code (4 atoms): 22 s on 16 vCPUs (AMD EPYC).", "HSE06 band edges of a bulk crystal in our DFT code (6 atoms): 7 s on 16 vCPUs (AMD EPYC).", "r²SCAN+rVV10 relaxation of a slab in our DFT code, 3 runs (24 to 66 atoms): 72 to 682 s each on 16 vCPUs (Intel Xeon).", "r²SCAN+rVV10 single point of a slab in our DFT code, 3 runs (24 to 66 atoms): 21 to 246 s each on 16 vCPUs (Intel Xeon)."]}